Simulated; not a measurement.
{"series": "Adsorption of compounds of Ga on TiN(111), with a full layer of NH in the places of the next N", "what_changes": "the ligands", "about": "These values are gathered from the members' own records, and the series may have further members that aren't given here. A pair of members is compared in the methods that have both. The methods disagree on it if two put it in opposite orders, each by more than any stated margin, and it's otherwise too close to tell if one is within that margin. Signs are counted likewise. A percentage is null where the mean size is within the margin. Agreement between methods doesn't show that they're right.", "quantities": [{"quantity": "adsorption energy, in eV", "methods_and_checks": ["Plane-wave PAW DFT, with one adsorbate in a periodic slab's cell. A learned potential proposed the poses, r²SCAN+rVV10 relaxed the best, and the other functionals took its lowest structure, which they relaxed again on metals and left as it was elsewhere, so another form may be lower in them. Each value is for the lowest structure found in which the adsorbate stays whole, counted from the clean slab and the free adsorbate, and is negative for binding. A member that reacted in every start, or in effect in its lowest structure, is missing. Reactions weren't searched for and no barrier was calculated, so a member with no remark on a lower product may be only metastable too. Members can also differ in their cell, as each one's coverage shows, and unlike surfaces in their slab's thickness and in how fully they're ended."], "members": [{"member": "GaCl3", "note": "1.1 per nm²; Ga bonded to the surface's N at 1.95 Å, hydrogen-bonded; counted from the monomer, though its vapour can be largely dimers; its class is unchecked against measurements", "r²SCAN+rVV10": -1.8, "rev-vdW-DF2": -1.56, "vdW-DF2": -1.2}, {"member": "GaMe3", "note": "1.1 per nm²; no bond to the surface; its class is unchecked against measurements", "r²SCAN+rVV10": -0.61, "rev-vdW-DF2": -0.5, "vdW-DF2": -0.51}, {"member": "GaEt3", "note": "1.1 per nm²; no bond to the surface; its class is unchecked against measurements", "r²SCAN+rVV10": -0.85, "rev-vdW-DF2": -0.73, "vdW-DF2": -0.75}], "agreement": {"margin": 0.05, "all methods": {"on_each_member's_sign": {"agree": 3, "disagree": 0}, "on_each_pair's_order": {"agree": 3, "disagree": 0}}, "rev-vdW-DF2 against r²SCAN+rVV10": {"on_each_member's_sign": {"agree": 3, "disagree": 0}, "on_each_pair's_order": {"agree": 3, "disagree": 0}, "mean_difference": 0.157, "mean_absolute_difference_as_percent_of_the_mean_size": 14.4, "mean_absolute_difference_in_changes_between_members_as_percent_of_their_mean_size": 10.9}, "vdW-DF2 against r²SCAN+rVV10": {"on_each_member's_sign": {"agree": 3, "disagree": 0}, "on_each_pair's_order": {"agree": 3, "disagree": 0}, "mean_difference": 0.267, "mean_absolute_difference_as_percent_of_the_mean_size": 24.5, "mean_absolute_difference_in_changes_between_members_as_percent_of_their_mean_size": 42.0}}}]}